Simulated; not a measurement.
{"series": "The slip by 1/2[1 -1 0] on (1 1 1), in the shuffle set in zinc-blende ZnS, by normal strain", "what_changes": "the normal strain", "about": "These values are gathered from the members' own records, and the series may have further members that aren't given here. A pair of members is compared in the methods that have both. The methods disagree on it if two put it in opposite orders, each by more than any stated margin, and it's otherwise too close to tell if one is within that margin. Signs are counted likewise. A percentage is null where the mean size is within the margin. Agreement between methods doesn't show that they're right.", "quantities": [{"quantity": "the highest energy on the straight path, in mJ/m²", "methods_and_checks": [{"for": ["−3% of normal strain", "+3% of normal strain"], "about": "r²SCAN relaxed a member in the DFT code, with plane waves and PAW, and any other functional is a single point on that structure, scaled to its own volume but for HSE06 and TASK. The strain lies along the normal, with the plane's lattice held. Every functional's energy is at r²SCAN's constant normal stress, and counts the work done against that, which is most of the strain's effect, so their agreement on it says little. The energy of slip hasn't been checked against measurements. The effect of strain or of carriers hasn't been checked against measurements."}, {"for": ["none"], "about": "r²SCAN relaxed a member in the DFT code, with plane waves and PAW, and any other functional is a single point on that structure, scaled to its own volume but for HSE06 and TASK. The energy of slip hasn't been checked against measurements."}], "members": [{"member": "−3% of normal strain", "r2SCAN": 997.0, "HSE06": 962.0, "PBEsol": 933.0, "LDA": 986.0}, {"member": "none", "r2SCAN": 986.0, "HSE06": 957.0, "PBEsol": 937.0, "LDA": 995.0}, {"member": "+3% of normal strain", "r2SCAN": 960.0, "HSE06": 937.0, "PBEsol": 928.0, "LDA": 993.0}], "agreement": {"margin": 5.0, "all methods": {"on_each_member's_sign": {"agree": 3, "disagree": 0}, "on_each_pair's_order": {"agree": 0, "disagree": 2, "too_close_to_tell": 1}}, "HSE06 against r2SCAN": {"on_each_member's_sign": {"agree": 3, "disagree": 0}, "on_each_pair's_order": {"agree": 2, "disagree": 0, "too_close_to_tell": 1}, "mean_difference": -29.0, "mean_absolute_difference_as_percent_of_the_mean_size": 3.0, "mean_absolute_difference_in_changes_between_members_as_percent_of_their_mean_size": 32.4}, "PBEsol against r2SCAN": {"on_each_member's_sign": {"agree": 3, "disagree": 0}, "on_each_pair's_order": {"agree": 1, "disagree": 0, "too_close_to_tell": 2}, "mean_difference": -48.3, "mean_absolute_difference_as_percent_of_the_mean_size": 4.9, "mean_absolute_difference_in_changes_between_members_as_percent_of_their_mean_size": 86.5}, "LDA against r2SCAN": {"on_each_member's_sign": {"agree": 3, "disagree": 0}, "on_each_pair's_order": {"agree": 0, "disagree": 2, "too_close_to_tell": 1}, "mean_difference": 10.3, "mean_absolute_difference_as_percent_of_the_mean_size": 1.8, "mean_absolute_difference_in_changes_between_members_as_percent_of_their_mean_size": 118.9}}}, {"quantity": "the highest energy on the path that relaxes sideways, in mJ/m²", "methods_and_checks": [{"for": ["−3% of normal strain", "+3% of normal strain"], "about": "r²SCAN relaxed a member in the DFT code, with plane waves and PAW, and any other functional is a single point on that structure, scaled to its own volume but for HSE06 and TASK. The strain lies along the normal, with the plane's lattice held. Every functional's energy is at r²SCAN's constant normal stress, and counts the work done against that, which is most of the strain's effect, so their agreement on it says little. The energy of slip hasn't been checked against measurements. The effect of strain or of carriers hasn't been checked against measurements."}, {"for": ["none"], "about": "r²SCAN relaxed a member in the DFT code, with plane waves and PAW, and any other functional is a single point on that structure, scaled to its own volume but for HSE06 and TASK. The energy of slip hasn't been checked against measurements."}], "members": [{"member": "−3% of normal strain", "r2SCAN": 802.0, "HSE06": 781.0, "PBEsol": 752.0, "LDA": 800.0}, {"member": "none", "r2SCAN": 854.0, "HSE06": 839.0, "PBEsol": 817.0, "LDA": 867.0}, {"member": "+3% of normal strain", "r2SCAN": 877.0, "HSE06": 866.0, "PBEsol": 855.0, "LDA": 912.0}], "agreement": {"margin": 5.0, "all methods": {"on_each_member's_sign": {"agree": 3, "disagree": 0}, "on_each_pair's_order": {"agree": 3, "disagree": 0}}, "HSE06 against r2SCAN": {"on_each_member's_sign": {"agree": 3, "disagree": 0}, "on_each_pair's_order": {"agree": 3, "disagree": 0}, "mean_difference": -15.7, "mean_absolute_difference_as_percent_of_the_mean_size": 1.9, "mean_absolute_difference_in_changes_between_members_as_percent_of_their_mean_size": 13.3}, "PBEsol against r2SCAN": {"on_each_member's_sign": {"agree": 3, "disagree": 0}, "on_each_pair's_order": {"agree": 3, "disagree": 0}, "mean_difference": -36.3, "mean_absolute_difference_as_percent_of_the_mean_size": 4.3, "mean_absolute_difference_in_changes_between_members_as_percent_of_their_mean_size": 37.3}, "LDA against r2SCAN": {"on_each_member's_sign": {"agree": 3, "disagree": 0}, "on_each_pair's_order": {"agree": 3, "disagree": 0}, "mean_difference": 15.3, "mean_absolute_difference_as_percent_of_the_mean_size": 2.0, "mean_absolute_difference_in_changes_between_members_as_percent_of_their_mean_size": 49.3}}}]}